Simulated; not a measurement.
{"material": "P6₃/mmc Mg(10-10) on I4₁/amd GdVO₄(110)", "family": "metals on semiconductors and insulators", "design": {"substrate": "GdVO4", "film": "Mg", "fit": 1}, "method": "One abrupt interface between two stoichiometric slabs in vacuum, at 0 K, with the film strained to the substrate. Indices are on the axes of each space group's standard setting. Each crystal was relaxed beforehand in r²SCAN+rVV10 in VASP. The learned potential PET-MAD ranked its faces and endings, and with D3 chose the arrangement, and but for magnetic metals and some other magnets set the film's thinning and inner displacements and each slab's far face, which DFT holds as they are. r²SCAN+rVV10 in our DFT code (PAW, 480 eV, dipole correction) relaxed up to 6 Å on each side of the interface, and the same atoms of each slab alone, for up to three pairs of endings. The values are those of the pair with the highest work of separation less the cost of its two cuts, which is the potential's less what the bare slabs gain in DFT. Band edges are those of the unstrained bulk crystals in HSE06, plus any spin–orbit shift from r²SCAN in VASP, lined up by the atoms' potentials in each slab's middle, and followed to the interface along any field there.", "check_against_measurements": {"summary": "The barriers were compared with published measurements on 249 pairs, whatever face was measured and with a pair's two barriers related by its measured gap, and were 0.45 eV off for electrons and 0.53 for holes (root mean square), with the largest misses on wide gaps. Their differences between two substrates under one metal beat predicting none, though for electrons only narrowly without the gaps of over 5 eV, but those between two metals on one substrate didn't: they were 0.44 eV off against 0.38, though 70% of those measured at 0.2 eV or more had the right sign. The works were compared with those of 62 pairs, mostly from liquid drops on ceramics or glass and then raised by 28% (the median by which the solid metals' calculated surface energies exceed their liquids' measured surface tensions), and were 0.76 J/m² too high on average, most of all on nitrides, SiC and diamond, and their differences were worse than predicting none (1.04 against 0.54 J/m²). The dipole is unchecked. Where two metals' barriers were calculated to differ by 0.65 eV or more, the measured difference was typically a third of that, so a ranking of metals is the calculation's, and may not hold in real contacts. The 25 electron barriers that were calculated at 0.6 eV or less, with 1.5 eV or more for holes, were 0.5 eV too low on average. About a fifth of the library was added after this comparison: most of its magnets, ordered alloys and semimetals, every crystal of over 24 atoms, and those with Pr, Nd or a noble gas. Eleven electron barriers with those metals, seven of them Cr's, were then 0.77 eV off, or 0.43 without Cr on BN, which was 2.2 eV too low. Three more were stopped unfinished.", "properties": {"electron barrier": {"bar": "missed, with an error in a change of substrate of 0.63 eV, against a bar of 0.40 and 1.31 for predicting no change", "least_change_taken_as_resolved": "0.65 eV"}, "hole barrier": {"bar": "missed, with an error in a change of substrate of 0.80 eV, against a bar of 0.40 and 1.71 for predicting no change", "least_change_taken_as_resolved": "0.8 eV"}}, "failed": {"a barrier's change between two metals on one substrate": "an error of 0.44 eV, against a bar of 0.40 and 0.38 for predicting no change", "work of separation": "an error in a change of 1.04 J/m², against a bar of 0.45 and 0.54 for predicting no change"}}, "known_limit": "Against measurements of liquid metals on crystals with a gap, this method's works of separation did worse than predicting no change. They are those of ideal, clean faces, and can be many times the measured ones, above all on diamond, SiC and nitrides. Where our DFT code holds a lanthanide's 4f shell in the core, it uses pslibrary's PAW files with an added f projector. That projector was set by agreement with VASP, so a repeat in VASP isn't wholly independent.", "warnings": ["The 4f electrons of Gd are held in the core, as for a trivalent atom, by pslibrary's PAW files with an added f projector that was set by agreement with VASP.", "Nothing tests how far the two crystals would react in time, or whether this interface could be grown. Other faces, endings or oxygen contents can give very different values."], "caution": "Some of these results are doubtful; see the notes after them.", "substrate": {"formula": "GdVO4", "space_group": "I4_1/amd", "lattice_lengths_A": [7.159, 7.159, 6.317], "face": "(110)", "cells_in_the_ending": 1, "outer_planes_before_relaxing": "O₂, GdV at 0.9 Å, O₂ at 1.9 Å, O₂ at 2.5 Å", "on_the_relaxed_bare_face": "each element's outermost atom lies at a depth of 0.0 Å for O, 0.9 Å for V and 1.1 Å for Gd", "hse06_gap_eV": 4.46, "r2scan_rvv10_gap_without_spin_orbit_coupling_eV": 3.31, "spin_orbit_coupling_included": true, "bare_ionisation_energy_eV": 8.73, "bare_electron_affinity_eV": 4.27}, "film": {"formula": "Mg", "space_group": "P6_3/mmc", "lattice_lengths_A": [3.142, 3.142, 5.236], "face": "(10-10)", "cells_in_the_ending": 1, "outer_planes_before_relaxing": "Mg, Mg at 0.9 Å, Mg at 2.7 Å", "note": "The lattice lengths are the unstrained crystal's, and the bare levels the strained film's.", "bare_work_function_eV": 3.64}, "fit": "2 cells of Mg(10-10) on 1 of GdVO₄(110), with [1-213] along [1-1-1], in 32.0 Å² and 68 atoms; the film is strained by +0.5% and −3.3% in the plane and +0.8% along its normal", "values": {"electron_barrier_eV": 0.36, "hole_barrier_eV": 4.1, "work_of_separation_J_per_m2": 0.99, "shortest_distance_across_A": 2.02, "interface_dipole_eV": -0.99}, "standard_errors": {"electron_barrier_eV": 0.2, "hole_barrier_eV": 0.2, "interface_dipole_eV": 0.2}, "definitions": {"electron_barrier_eV": "The substrate's conduction edge less the Fermi level.", "hole_barrier_eV": "The Fermi level less the substrate's valence edge.", "work_of_separation_J_per_m2": "The energy to part the interface into two relaxed slabs, with the film still strained.", "shortest_distance_across_A": "The shortest distance between an atom of the substrate and one of the film.", "interface_dipole_eV": "How far joining raises the film's levels against the substrate's, from where a common vacuum level puts them.", "standard_errors": "Rough allowances for tied endings, a field in a slab, charge in r²SCAN's bands or a semimetal's gap on the k-mesh. They aren't statistical, and leave out the method's own error."}, "search": ["the learned potential PET-MAD, with D3's dispersion, relaxed 32 placings, and has a work of separation of 1.25 J/m² for this one", "GdVO₄ ends, before relaxing and in one cell of its face, in O₂, GdV at 0.9 Å, O₂ at 1.9 Å, O₂ at 2.5 Å", "Mg ends, before relaxing and in one cell of its face, in Mg, Mg at 0.9 Å, Mg at 2.7 Å", "the potential has no spin, and was given Y in place of Gd"], "other_endings": [], "bonding": "shortest distance across 2.02 Å (Mg–O, the film's atom first); contacts within 1.17 times their covalent radii and 0.7 Å of both atoms' shortest: Mg–O 15.6 per nm² at 2.02–2.26 Å", "structure": {"cell_A": [[5.967, 0.0, 0.0], [-2.623, 5.359, 0.0], [0.0, 0.0, 46.08]], "symbols": "O O Gd V O O O O Gd V O O O O Gd V O O O O Gd V O O O O Gd V O O O O Gd V O O O O Gd V O O O O Gd V O O Mg Mg Mg Mg Mg Mg Mg Mg Mg Mg Mg Mg Mg Mg Mg Mg Mg Mg Mg Mg", "substrate_atoms": 48, "positions_from_the_learned_potential_A": [[4.64, 1.23, 6.87], [-1.29, 4.13, 6.87], [2.98, 0.0, 7.97], [-1.31, 2.68, 7.74], [3.22, 2.31, 8.69], [0.12, 3.05, 8.7], [1.38, 0.43, 9.44], [1.96, 4.94, 9.44], [1.67, 2.68, 10.3], [-0.0, 0.0, 10.35], [-0.2, 1.41, 11.27], [3.54, 3.94, 11.27], [0.55, 3.94, 11.9], [2.79, 1.42, 11.9], [-1.31, 2.68, 12.82], [2.98, -0.0, 12.82], [-1.01, 4.93, 13.76], [4.35, 0.43, 13.76], [3.04, 3.11, 14.43], [0.3, 2.25, 14.43], [0.0, 0.0, 15.36], [1.67, 2.68, 15.36], [1.46, 4.1, 16.29], [1.88, 1.26, 16.29], [4.87, 1.26, 16.96], [-1.52, 4.1, 16.96], [2.98, -0.0, 17.89], [-1.31, 2.68, 17.89], [3.29, 2.25, 18.82], [0.06, 3.11, 18.82], [1.37, 0.43, 19.49], [1.98, 4.93, 19.49], [1.67, 2.68, 20.42], [0.0, -0.0, 20.42], [-0.2, 1.42, 21.37], [3.54, 3.95, 21.39], [0.55, 3.94, 22.01], [2.75, 1.44, 22.03], [-1.3, 2.67, 22.89], [2.97, 0.0, 22.91], [-0.95, 4.9, 23.94], [4.33, 0.46, 23.85], [3.12, 3.15, 24.56], [0.3, 2.15, 24.56], [3.3, 5.35, 25.23], [1.69, 2.7, 25.44], [1.57, 4.19, 26.48], [2.15, 1.34, 26.6], [2.77, 4.72, 39.21], [4.08, 2.04, 38.4], [0.26, 0.7, 36.49], [-1.05, 3.39, 35.62], [2.77, 4.73, 33.77], [4.08, 2.05, 32.85], [0.24, 0.68, 31.06], [-1.04, 3.43, 30.07], [2.63, 4.65, 28.31], [4.0, 2.06, 27.43], [1.1, 2.04, 39.21], [-0.22, 4.72, 38.4], [1.93, 3.38, 36.49], [3.24, 0.71, 35.62], [1.09, 2.05, 33.77], [-0.22, 4.73, 32.85], [1.91, 3.34, 30.98], [3.25, 0.71, 30.15], [0.95, 1.78, 28.28], [-0.17, 4.75, 27.32]], "relaxed_positions_A": [[4.64, 1.23, 6.87], [-1.29, 4.13, 6.87], [2.98, 0.0, 7.97], [-1.31, 2.68, 7.74], [3.22, 2.31, 8.69], [0.12, 3.05, 8.7], [1.38, 0.43, 9.44], [1.96, 4.94, 9.44], [1.67, 2.68, 10.3], [-0.0, 0.0, 10.35], [-0.2, 1.41, 11.27], [3.54, 3.94, 11.27], [0.55, 3.94, 11.9], [2.79, 1.42, 11.9], [-1.31, 2.68, 12.82], [2.98, 0.0, 12.82], [-1.01, 4.93, 13.76], [4.35, 0.43, 13.76], [3.04, 3.11, 14.43], [0.3, 2.25, 14.43], [0.0, 0.0, 15.36], [1.67, 2.68, 15.36], [1.46, 4.1, 16.29], [1.88, 1.26, 16.29], [4.87, 1.26, 16.96], [-1.52, 4.1, 16.96], [2.98, 0.0, 17.89], [-1.31, 2.68, 17.89], [3.29, 2.25, 18.82], [0.06, 3.11, 18.82], [1.37, 0.43, 19.49], [1.98, 4.93, 19.49], [1.67, 2.68, 20.42], [0.0, 0.0, 20.42], [-0.21, 1.42, 21.35], [3.55, 3.95, 21.37], [0.56, 3.94, 22.02], [2.76, 1.44, 22.04], [-1.29, 2.68, 22.93], [2.98, 0.01, 22.93], [-0.94, 4.89, 23.96], [4.35, 0.47, 23.87], [3.08, 3.16, 24.56], [0.33, 2.18, 24.58], [3.32, 5.37, 25.3], [1.71, 2.7, 25.48], [1.52, 4.15, 26.52], [2.13, 1.36, 26.64], [2.74, 4.66, 39.39], [4.05, 1.98, 38.58], [0.23, 0.65, 36.67], [-1.08, 3.33, 35.79], [2.74, 4.67, 33.94], [4.05, 1.99, 33.03], [0.21, 0.64, 31.2], [-1.07, 3.38, 30.23], [2.63, 4.64, 28.43], [4.0, 2.02, 27.59], [1.07, 1.98, 39.39], [-0.25, 4.66, 38.58], [1.9, 3.33, 36.67], [3.21, 0.65, 35.79], [1.06, 1.99, 33.94], [-0.25, 4.67, 33.03], [1.89, 3.31, 31.13], [3.21, 0.66, 30.28], [0.97, 1.78, 28.43], [-0.19, 4.72, 27.45]], "largest_force_eV_per_A": 0.025}, "notes_on_the_results": {"warnings": ["The Fermi level has reached r²SCAN's own conduction band, whose carriers hold it back, so the barriers are less sure. The edges are read just behind the relaxed atoms."]}, "run_times": ["structure search with the learned potential PET-MAD and D3 (68 atoms): 165 s on 16 vCPUs (AMD EPYC).", "r²SCAN+rVV10 potentials and edges of a bulk crystal in our DFT code (12 atoms): 6 s on 16 vCPUs (AMD EPYC).", "HSE06 band edges of a bulk crystal in our DFT code (12 atoms): 31 s on 16 vCPUs (AMD EPYC).", "r²SCAN+rVV10 relaxation of a slab in our DFT code, 2 runs (48 to 68 atoms): 112 to 660 s each on 16 vCPUs (AMD EPYC).", "r²SCAN+rVV10 single point of a slab in our DFT code, 2 runs (48 to 68 atoms): 152 to 391 s each on 16 vCPUs (AMD EPYC).", "r²SCAN+rVV10 relaxation of a slab in our DFT code (20 atoms): 12 s on 16 vCPUs (AMD EPYC).", "r²SCAN+rVV10 single point of a slab in our DFT code (20 atoms): 10 s on 16 vCPUs (AMD EPYC)."]}